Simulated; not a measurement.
{"material": "F-43m InP(110) on Fd-3m Ge(110)", "family": "junctions of semiconductors and insulators", "design": {"substrate": "Ge", "film": "InP", "fit": 1}, "method": "One abrupt interface between two stoichiometric slabs in vacuum, at 0 K, with the film strained to the substrate. Indices are on the axes of each space group's standard setting. Each crystal was relaxed beforehand in r²SCAN+rVV10 in VASP. The learned potential PET-MAD ranked its faces and endings, and with D3 chose the arrangement, and but for magnetic metals and some other magnets set the film's thinning and inner displacements and each slab's far face, which DFT holds as they are. r²SCAN+rVV10 in our DFT code (PAW, 480 eV, dipole correction) relaxed up to 6 Å on each side of the interface, and the same atoms of each slab alone, for up to three pairs of endings. The values are those of the pair with the highest work of separation less the cost of its two cuts, which is the potential's less what the bare slabs gain in DFT. Band edges are those of the unstrained bulk crystals in HSE06, plus any spin–orbit shift from r²SCAN in VASP, lined up by the atoms' potentials in each slab's middle, and followed to the interface along any field there.", "check_against_measurements": {"summary": "The valence offsets were compared with published measurements on 103 pairs, whatever face was measured, and the conduction offsets on 40, many of them derived from measured gaps. They were 0.91 and 0.93 eV off (root mean square). Half of the valence offsets were within 0.38 eV, but 19 missed by over 1 eV, and the worst by 3.9 eV. Sorted afterwards, those with a face that is said to be made neutral by a partly filled plane, or with a warning of a field, did no better than predicting no change, and those with a gap of over 6 eV were about 1.2 eV off. The work and the dipole are unchecked. About a fifth of the library was added after this comparison: most of its magnets, ordered alloys and semimetals, every crystal of over 24 atoms, and those with Pr, Nd or a noble gas.", "properties": {"valence offset": {"bar": "missed, with a mean error in a change of 0.92 eV, against a bar of 0.35 and 1.76 for predicting no change", "least_change_taken_as_resolved": "0.95 eV"}, "conduction offset": {"bar": "missed, with a mean error in a change of 0.70 eV, against a bar of 0.35 and 1.42 for predicting no change", "least_change_taken_as_resolved": "0.95 eV"}}}, "known_limit": "Our DFT code often warns that a k-mesh, which is shifted off Γ, lacks the crystal's symmetry. For 107 bulk crystals with that warning, the HSE06 gaps were within 0.1 eV of VASP's. Its effect on the slabs is untested.", "warnings": ["Nothing tests how far the two crystals would react in time, or whether this interface could be grown. Other faces, endings or oxygen contents can give very different values."], "substrate": {"formula": "Ge", "space_group": "Fd-3m", "lattice_lengths_A": [5.658, 5.658, 5.658], "face": "(110)", "cells_in_the_ending": 1, "outer_planes_before_relaxing": "Ge₂, Ge₂ at 2.0 Å", "hse06_gap_eV": 0.67, "r2scan_rvv10_gap_without_spin_orbit_coupling_eV": 0.44, "spin_orbit_coupling_included": true, "bare_ionisation_energy_eV": 4.73, "bare_electron_affinity_eV": 4.06}, "film": {"formula": "InP", "space_group": "F-43m", "lattice_lengths_A": [5.886, 5.886, 5.886], "face": "(110)", "cells_in_the_ending": 1, "outer_planes_before_relaxing": "InP, InP at 2.1 Å", "on_the_relaxed_bare_face": "each element's outermost atom lies at a depth of 0.0 Å for P and 0.7 Å for In", "note": "The lattice lengths are the unstrained crystal's, and the bare levels the strained film's.", "hse06_gap_eV": 1.38, "r2scan_rvv10_gap_without_spin_orbit_coupling_eV": 1.06, "spin_orbit_coupling_included": true, "bare_ionisation_energy_eV": 5.51, "bare_electron_affinity_eV": 4.12}, "fit": "1 cell of InP(110) on 1 of Ge(110), with [1-10] along [1-10], in 22.6 Å² and 46 atoms; the film is strained by −3.9% and −3.9% in the plane and +3.2% along its normal", "values": {"valence_offset_eV": -0.92, "conduction_offset_eV": -0.2, "work_of_separation_J_per_m2": 2.09, "shortest_distance_across_A": 2.35, "interface_dipole_eV": -0.14, "alignment": "staggered (type II), with the lower conduction edge in InP and the higher valence edge in Ge"}, "standard_errors": {}, "definitions": {"valence_offset_eV": "The film's valence edge less the substrate's.", "conduction_offset_eV": "The film's conduction edge less the substrate's.", "work_of_separation_J_per_m2": "The energy to part the interface into two relaxed slabs, with the film still strained.", "shortest_distance_across_A": "The shortest distance between an atom of the substrate and one of the film.", "interface_dipole_eV": "How far joining raises the film's levels against the substrate's, from where a common vacuum level puts them."}, "search": ["the learned potential PET-MAD, with D3's dispersion, relaxed 32 placings, and has a work of separation of 2.14 J/m² for this one", "Ge ends, before relaxing and in one cell of its face, in Ge₂, Ge₂ at 2.0 Å", "InP ends, before relaxing and in one cell of its face, in InP, InP at 2.1 Å", "the far face of Ge, away from the interface, is capped with hydrogen, which the count of atoms includes"], "other_endings": [], "bonding": "shortest distance across 2.35 Å (P–Ge, the film's atom first); contacts within 1.17 times their covalent radii and 0.7 Å of both atoms' shortest: P–Ge 4.4 per nm² at 2.35 Å, In–Ge 4.4 per nm² at 2.60 Å", "structure": {"cell_A": [[4.001, 0.0, 0.0], [0.0, 5.658, 0.0], [0.0, 0.0, 60.48]], "symbols": "Ge Ge Ge Ge Ge Ge Ge Ge Ge Ge Ge Ge Ge Ge Ge Ge Ge Ge Ge Ge Ge Ge H H In P In P In P In P In P In P In P In P In P In P In P", "substrate_atoms": 24, "positions_from_the_learned_potential_A": [[2.0, 4.23, 8.98], [0.0, 2.85, 8.98], [0.0, 1.42, 10.95], [2.0, 0.0, 10.96], [2.0, 4.25, 12.96], [0.0, 2.83, 12.96], [0.0, 1.41, 14.96], [2.0, 5.66, 14.96], [2.0, 4.24, 16.96], [0.0, 2.83, 16.96], [0.0, 1.41, 18.96], [2.0, 0.0, 18.96], [2.0, 4.24, 20.96], [0.0, 2.83, 20.96], [0.0, 1.41, 22.96], [2.0, 5.66, 22.96], [2.0, 4.24, 24.95], [4.0, 2.82, 24.98], [4.0, 1.4, 26.99], [2.0, 5.64, 26.94], [2.0, 4.3, 28.96], [4.0, 2.91, 28.95], [2.0, 5.14, 7.74], [0.01, 1.94, 7.74], [1.99, 0.74, 52.06], [3.99, 2.02, 52.74], [3.99, 3.15, 50.42], [1.99, 4.65, 50.3], [1.99, 0.35, 48.16], [3.99, 1.84, 48.22], [3.99, 3.15, 46.05], [1.99, 4.64, 46.05], [1.99, 0.32, 43.9], [3.99, 1.81, 43.9], [3.99, 3.15, 41.75], [1.99, 4.64, 41.75], [1.99, 0.32, 39.6], [3.99, 1.81, 39.6], [3.99, 3.15, 37.46], [1.99, 4.64, 37.46], [1.99, 0.33, 35.34], [3.99, 1.82, 35.29], [3.99, 3.17, 33.15], [1.99, 4.66, 33.2], [2.0, 0.25, 31.01], [4.0, 1.79, 31.0]], "relaxed_positions_A": [[2.0, 4.23, 8.98], [0.0, 2.85, 8.98], [0.0, 1.42, 10.95], [2.0, 0.0, 10.96], [2.0, 4.25, 12.96], [0.0, 2.83, 12.96], [0.0, 1.41, 14.96], [2.0, 5.66, 14.96], [2.0, 4.24, 16.96], [0.0, 2.83, 16.96], [0.0, 1.41, 18.96], [2.0, 0.0, 18.96], [2.0, 4.24, 20.96], [0.0, 2.83, 20.96], [0.0, 1.41, 22.96], [2.0, 5.66, 22.96], [2.0, 4.24, 24.95], [4.0, 2.83, 24.97], [4.0, 1.41, 26.98], [2.0, 5.66, 26.94], [2.0, 4.3, 28.95], [4.0, 2.9, 28.94], [2.0, 5.14, 7.74], [0.01, 1.94, 7.74], [1.99, 0.74, 52.08], [3.99, 2.02, 52.76], [4.0, 3.15, 50.44], [2.0, 4.65, 50.31], [1.99, 0.34, 48.17], [4.0, 1.84, 48.23], [3.99, 3.15, 46.06], [1.99, 4.64, 46.06], [1.99, 0.32, 43.91], [3.99, 1.81, 43.91], [3.99, 3.15, 41.77], [1.99, 4.64, 41.77], [1.99, 0.32, 39.62], [3.99, 1.81, 39.62], [3.99, 3.15, 37.47], [1.99, 4.64, 37.47], [1.99, 0.33, 35.34], [3.99, 1.82, 35.31], [3.99, 3.15, 33.14], [1.99, 4.65, 33.2], [2.0, 0.23, 31.0], [4.0, 1.77, 30.99]], "largest_force_eV_per_A": 0.017}, "run_times": ["structure search with the learned potential PET-MAD and D3 (46 atoms): 98 s on 16 vCPUs (AMD EPYC).", "r²SCAN+rVV10 potentials and edges of a bulk crystal in our DFT code, 2 runs (2 atoms): 3 to 13 s each on 16 vCPUs (AMD EPYC, Intel Xeon).", "HSE06 band edges of a bulk crystal in our DFT code, 2 runs (2 atoms): 4 to 19 s each on 16 vCPUs (AMD EPYC, Intel Xeon).", "r²SCAN+rVV10 relaxation of a slab in our DFT code, 3 runs (22 to 46 atoms): 25 to 69 s each on 16 vCPUs (AMD EPYC).", "r²SCAN+rVV10 single point of a slab in our DFT code, 3 runs (22 to 46 atoms): 9 to 29 s each on 16 vCPUs (AMD EPYC)."]}